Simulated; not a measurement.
{"series": "Ordered monolayers: R = 1H,1H,2H,2H-perfluorohexyl; bare TiN(100); 3.74 molecules per nm²", "what_changes": "the head", "about": "These values are gathered from the members' own records, and the series may have further members that aren't given here. A pair of members is compared in the methods that have both. The methods disagree on it if two put it in opposite orders, each by more than any stated margin, and it's otherwise too close to tell if one is within that margin. Signs are counted likewise. A percentage is null where the mean size is within the margin. Agreement between methods doesn't show that they're right.", "quantities": [{"quantity": "the energy of the equation, per molecule, in eV", "methods_and_checks": ["Plane-wave PAW DFT in VASP 6.6.1, at 0 K with no vibrations. rev-vdW-DF2 relaxed the structures, and r²SCAN+rVV10, optB88-vdW and BEEF-vdW are single points on those. These calculations missed our marks against measured monolayers, as their changes of work function are off by 69 to 87%, mostly too negative, and their energies are unchecked. A second, harder search of 55 random layers found a packing over 0.1 eV lower for 3 of them, by up to 0.3 eV (16%). It moved their changes of work function, which depend strongly on the packing, by about 0.14 eV (12%) on average, and by up to 1.6 eV."], "members": [{"member": "R–COOH → RCOO* + ½ H₂", "rev-vdW-DF2": -2.59, "r²SCAN+rVV10": -3.0, "optB88-vdW": -3.05, "BEEF-vdW": -2.49}, {"member": "R–PO(OH)₂ → RPO₃H* + ½ H₂", "rev-vdW-DF2": -3.5, "r²SCAN+rVV10": -3.93, "optB88-vdW": -3.97, "BEEF-vdW": -3.22}, {"member": "R–SH → RS* + ½ H₂", "rev-vdW-DF2": -1.55, "r²SCAN+rVV10": -1.8, "optB88-vdW": -1.91, "BEEF-vdW": -1.42}], "agreement": {"margin": 0.1, "all methods": {"on_each_member's_sign": {"agree": 3, "disagree": 0}, "on_each_pair's_order": {"agree": 3, "disagree": 0}}, "r²SCAN+rVV10 against rev-vdW-DF2": {"on_each_member's_sign": {"agree": 3, "disagree": 0}, "on_each_pair's_order": {"agree": 3, "disagree": 0}, "mean_difference": -0.363, "mean_absolute_difference_as_percent_of_the_mean_size": 14.3, "mean_absolute_difference_in_changes_between_members_as_percent_of_their_mean_size": 9.2}, "optB88-vdW against rev-vdW-DF2": {"on_each_member's_sign": {"agree": 3, "disagree": 0}, "on_each_pair's_order": {"agree": 3, "disagree": 0}, "mean_difference": -0.43, "mean_absolute_difference_as_percent_of_the_mean_size": 16.9, "mean_absolute_difference_in_changes_between_members_as_percent_of_their_mean_size": 5.6}, "BEEF-vdW against rev-vdW-DF2": {"on_each_member's_sign": {"agree": 3, "disagree": 0}, "on_each_pair's_order": {"agree": 3, "disagree": 0}, "mean_difference": 0.17, "mean_absolute_difference_as_percent_of_the_mean_size": 6.7, "mean_absolute_difference_in_changes_between_members_as_percent_of_their_mean_size": 9.2}}}, {"quantity": "the change of work function, in eV", "methods_and_checks": ["Plane-wave PAW DFT in VASP 6.6.1, at 0 K with no vibrations. rev-vdW-DF2 relaxed the structures, and r²SCAN+rVV10, optB88-vdW and BEEF-vdW are single points on those. These calculations missed our marks against measured monolayers, as their changes of work function are off by 69 to 87%, mostly too negative, and their energies are unchecked. A second, harder search of 55 random layers found a packing over 0.1 eV lower for 3 of them, by up to 0.3 eV (16%). It moved their changes of work function, which depend strongly on the packing, by about 0.14 eV (12%) on average, and by up to 1.6 eV."], "members": [{"member": "R–COOH → RCOO* + ½ H₂", "rev-vdW-DF2": 2.15, "r²SCAN+rVV10": 2.26, "optB88-vdW": 2.21, "BEEF-vdW": 2.32}, {"member": "R–PO(OH)₂ → RPO₃H* + ½ H₂", "rev-vdW-DF2": 2.15, "r²SCAN+rVV10": 2.31, "optB88-vdW": 2.2, "BEEF-vdW": 2.3}, {"member": "R–SH → RS* + ½ H₂", "rev-vdW-DF2": 2.5, "r²SCAN+rVV10": 2.71, "optB88-vdW": 2.56, "BEEF-vdW": 2.67}], "agreement": {"margin": 0.3, "all methods": {"on_each_member's_sign": {"agree": 3, "disagree": 0}, "on_each_pair's_order": {"agree": 2, "disagree": 0, "too_close_to_tell": 1}}, "r²SCAN+rVV10 against rev-vdW-DF2": {"on_each_member's_sign": {"agree": 3, "disagree": 0}, "on_each_pair's_order": {"agree": 2, "disagree": 0, "too_close_to_tell": 1}, "mean_difference": 0.16, "mean_absolute_difference_as_percent_of_the_mean_size": 7.1, "mean_absolute_difference_in_changes_between_members_as_percent_of_their_mean_size": null}, "optB88-vdW against rev-vdW-DF2": {"on_each_member's_sign": {"agree": 3, "disagree": 0}, "on_each_pair's_order": {"agree": 2, "disagree": 0, "too_close_to_tell": 1}, "mean_difference": 0.0567, "mean_absolute_difference_as_percent_of_the_mean_size": 2.5, "mean_absolute_difference_in_changes_between_members_as_percent_of_their_mean_size": null}, "BEEF-vdW against rev-vdW-DF2": {"on_each_member's_sign": {"agree": 3, "disagree": 0}, "on_each_pair's_order": {"agree": 2, "disagree": 0, "too_close_to_tell": 1}, "mean_difference": 0.163, "mean_absolute_difference_as_percent_of_the_mean_size": 7.2, "mean_absolute_difference_in_changes_between_members_as_percent_of_their_mean_size": null}}}]}